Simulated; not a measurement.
{"material": "Pm-3m Ti₃InN(110) on I4₁/amd TiO₂(101)", "family": "metals on semiconductors and insulators", "design": {"substrate": "TiO2 I4_1/amd", "film": "Ti3InN", "fit": 1}, "method": "One abrupt interface between two stoichiometric slabs in vacuum, at 0 K, with the film strained to the substrate. Indices are on the axes of each space group's standard setting. Each crystal was relaxed beforehand in r²SCAN+rVV10 in VASP. The learned potential PET-MAD ranked its faces and endings, and with D3 chose the arrangement, and but for magnetic metals and some other magnets set the film's thinning and inner displacements and each slab's far face, which DFT holds as they are. r²SCAN+rVV10 in our DFT code (PAW, 480 eV, dipole correction) relaxed up to 6 Å on each side of the interface, and the same atoms of each slab alone, for up to three pairs of endings. The values are those of the pair with the highest work of separation less the cost of its two cuts, which is the potential's less what the bare slabs gain in DFT. Band edges are those of the unstrained bulk crystals in HSE06, plus any spin–orbit shift from r²SCAN in VASP, lined up by the atoms' potentials in each slab's middle, and followed to the interface along any field there.", "check_against_measurements": {"summary": "The barriers were compared with published measurements on 249 pairs, whatever face was measured and with a pair's two barriers related by its measured gap, and were 0.45 eV off for electrons and 0.53 for holes (root mean square), with the largest misses on wide gaps. Their differences between two substrates under one metal beat predicting none, though for electrons only narrowly without the gaps of over 5 eV, but those between two metals on one substrate didn't: they were 0.44 eV off against 0.38, though 70% of those measured at 0.2 eV or more had the right sign. The works were compared with those of 62 pairs, mostly from liquid drops on ceramics or glass and then raised by 28% (the median by which the solid metals' calculated surface energies exceed their liquids' measured surface tensions), and were 0.76 J/m² too high on average, most of all on nitrides, SiC and diamond, and their differences were worse than predicting none (1.04 against 0.54 J/m²). The dipole is unchecked. Where two metals' barriers were calculated to differ by 0.65 eV or more, the measured difference was typically a third of that, so a ranking of metals is the calculation's, and may not hold in real contacts. The 25 electron barriers that were calculated at 0.6 eV or less, with 1.5 eV or more for holes, were 0.5 eV too low on average. About a fifth of the library was added after this comparison: most of its magnets, ordered alloys and semimetals, every crystal of over 24 atoms, and those with Pr, Nd or a noble gas. Eleven electron barriers with those metals, seven of them Cr's, were then 0.77 eV off, or 0.43 without Cr on BN, which was 2.2 eV too low. Three more were stopped unfinished.", "properties": {"electron barrier": {"bar": "missed, with an error in a change of substrate of 0.63 eV, against a bar of 0.40 and 1.31 for predicting no change", "least_change_taken_as_resolved": "0.65 eV"}, "hole barrier": {"bar": "missed, with an error in a change of substrate of 0.80 eV, against a bar of 0.40 and 1.71 for predicting no change", "least_change_taken_as_resolved": "0.8 eV"}}, "failed": {"a barrier's change between two metals on one substrate": "an error of 0.44 eV, against a bar of 0.40 and 0.38 for predicting no change", "work of separation": "an error in a change of 1.04 J/m², against a bar of 0.45 and 0.54 for predicting no change"}}, "known_limit": "Against measurements of liquid metals on crystals with a gap, this method's works of separation did worse than predicting no change. They are those of ideal, clean faces, and can be many times the measured ones, above all on diamond, SiC and nitrides. Our DFT code often warns that a k-mesh, which is shifted off Γ, lacks the crystal's symmetry. For 107 bulk crystals with that warning, the HSE06 gaps were within 0.1 eV of VASP's. Its effect on the slabs is untested.", "warnings": ["Nothing tests how far the two crystals would react in time, or whether this interface could be grown. Other faces, endings or oxygen contents can give very different values."], "caution": "Some of these results are doubtful; see the notes after them.", "substrate": {"formula": "TiO2", "space_group": "I4_1/amd", "lattice_lengths_A": [3.785, 3.785, 9.516], "face": "(101)", "cells_in_the_ending": 1, "outer_planes_before_relaxing": "O, TiO at 0.8 Å, TiO at 1.5 Å, O at 2.3 Å", "on_the_relaxed_bare_face": "each element's outermost atom lies at a depth of 0.0 Å for O and 0.8 Å for Ti", "hse06_gap_eV": 3.59, "r2scan_rvv10_gap_without_spin_orbit_coupling_eV": 2.48, "spin_orbit_coupling_included": false, "bare_ionisation_energy_eV": 8.53, "bare_electron_affinity_eV": 4.94}, "film": {"formula": "Ti3InN", "space_group": "Pm-3m", "lattice_lengths_A": [4.179, 4.179, 4.179], "face": "(110)", "cells_in_the_ending": 1, "outer_planes_before_relaxing": "Ti₂, TiInN at 1.5 Å, Ti₂ at 3.0 Å", "on_the_relaxed_bare_face": "each element's outermost atom lies at a depth of 0.0 Å for Ti, 1.1 Å for In and 1.4 Å for N", "note": "The lattice lengths are the unstrained crystal's, and the bare levels the strained film's.", "bare_work_function_eV": 3.47}, "fit": "3 cells of Ti₃InN(110) on 4 of TiO₂(101), with [1-11] along [010], in 77.5 Å² and 204 atoms; the film is strained by +4.6% and +0.1% in the plane and −2.3% along its normal", "values": {"electron_barrier_eV": 0.13, "hole_barrier_eV": 3.47, "work_of_separation_J_per_m2": 2.91, "shortest_distance_across_A": 1.85, "interface_dipole_eV": -1.6}, "standard_errors": {"electron_barrier_eV": 0.2, "hole_barrier_eV": 0.2, "interface_dipole_eV": 0.2}, "definitions": {"electron_barrier_eV": "The substrate's conduction edge less the Fermi level.", "hole_barrier_eV": "The Fermi level less the substrate's valence edge.", "work_of_separation_J_per_m2": "The energy to part the interface into two relaxed slabs, with the film still strained.", "shortest_distance_across_A": "The shortest distance between an atom of the substrate and one of the film.", "interface_dipole_eV": "How far joining raises the film's levels against the substrate's, from where a common vacuum level puts them.", "standard_errors": "Rough allowances for tied endings, a field in a slab, charge in r²SCAN's bands or a semimetal's gap on the k-mesh. They aren't statistical, and leave out the method's own error."}, "search": ["the learned potential PET-MAD, with D3's dispersion, relaxed 32 placings of 3 pairs of endings, and has a work of separation of 3.10 J/m² for this one", "TiO₂ ends, before relaxing and in one cell of its face, in O, TiO at 0.8 Å, TiO at 1.5 Å, O at 2.3 Å", "Ti₃InN ends, before relaxing and in one cell of its face, in Ti₂, TiInN at 1.5 Å, Ti₂ at 3.0 Å"], "other_endings": ["in the same DFT with Ti₃InN ending in Ti, TiInN at 1.5 Å, Ti₂ at 3.0 Å (the cut goes through a plane of Ti₂, and leaves it partly filled, with Ti), which ranks 0.67 J/m² behind: electron barrier 0.11 eV, hole barrier 3.48 eV, dipole −1.85 eV and work of separation 2.19 J/m², with a bare work function of 3.20 eV for Ti₃InN and Ti–O nearest across (its joined cell's furthest atom, of O, moved 0.78 Å; less sure, for charge in r²SCAN's own bands)"], "bonding": "shortest distance across 1.85 Å (Ti–O, the film's atom first); contacts within 1.17 times their covalent radii and 0.7 Å of both atoms' shortest: Ti–O 19.3 per nm² at 1.85–2.45 Å, Ti–Ti 3.9 per nm² at 2.65–3.02 Å", "structure": {"cell_A": [[-7.571, 0.0, 0.0], [0.0, -10.242, 0.0], [0.0, 0.0, 44.8]], "symbols": "O Ti O O Ti O O Ti O O Ti O O Ti O O Ti O O Ti O O Ti O O Ti O O Ti O O Ti O O Ti O O Ti O O Ti O O Ti O O Ti O O Ti O O Ti O O Ti O O Ti O O Ti O O Ti O O Ti O O Ti O O Ti O O Ti O O Ti O O Ti O O Ti O O Ti O O Ti O O Ti O O Ti O O Ti O O Ti O O Ti O O Ti O O Ti O O Ti O O Ti O O Ti O O Ti O O Ti O O Ti O O Ti O O Ti O O Ti O O Ti O Ti In N Ti Ti Ti In N Ti Ti Ti In N Ti Ti Ti In N Ti Ti Ti In N Ti Ti Ti In N Ti Ti Ti In N Ti Ti Ti In N Ti Ti Ti In N Ti Ti Ti In N Ti Ti Ti In N Ti Ti Ti In N Ti Ti", "substrate_atoms": 144, "positions_from_the_learned_potential_A": [[-5.68, -4.17, 6.77], [-5.68, -2.56, 7.63], [-3.79, -2.06, 7.41], [-5.68, -0.61, 8.18], [-3.79, -0.23, 8.2], [-5.68, -3.5, 9.14], [-3.79, -0.62, 10.23], [-5.67, -3.98, 11.03], [-3.79, -3.58, 11.16], [-5.68, -2.1, 11.71], [-3.79, -1.74, 11.86], [-5.68, -5.01, 12.59], [-3.79, -2.07, 13.76], [-3.79, -0.22, 14.5], [-3.79, -4.98, 14.64], [-5.68, -3.5, 15.23], [-3.79, -3.13, 15.38], [-3.79, -1.29, 16.11], [-3.79, -3.47, 17.28], [-3.79, -1.62, 18.01], [-5.68, -1.26, 18.16], [-5.68, -4.9, 18.75], [-3.79, -4.53, 18.89], [-3.79, -2.69, 19.63], [-3.79, -4.87, 20.8], [-3.79, -3.02, 21.53], [-5.68, -2.69, 21.73], [-3.78, -1.17, 22.22], [-5.69, -0.81, 22.34], [-3.65, -4.1, 23.12], [-5.53, -1.2, 24.24], [-3.78, -4.55, 24.97], [-5.69, -4.18, 24.93], [-3.9, -2.77, 26.22], [-5.78, -2.41, 25.6], [-5.75, -0.69, 26.72], [-1.9, -4.17, 6.77], [-1.9, -2.56, 7.63], [-0.0, -2.06, 7.41], [-1.9, -0.61, 8.18], [-0.01, -0.23, 8.2], [-1.89, -3.5, 9.14], [-0.0, -0.62, 10.23], [-1.89, -3.98, 11.03], [-7.57, -3.58, 11.16], [-1.89, -2.1, 11.71], [-0.0, -1.74, 11.86], [-1.89, -5.01, 12.59], [-0.0, -2.07, 13.76], [-0.0, -0.22, 14.5], [-0.0, -4.98, 14.64], [-1.89, -3.5, 15.23], [-0.0, -3.13, 15.38], [-0.0, -1.29, 16.11], [-0.0, -3.47, 17.28], [-0.0, -1.62, 18.01], [-1.89, -1.26, 18.16], [-1.89, -4.9, 18.75], [-0.0, -4.53, 18.89], [-0.0, -2.69, 19.63], [-0.0, -4.87, 20.8], [-0.0, -3.02, 21.53], [-1.88, -2.63, 21.66], [-7.57, -1.19, 22.32], [-1.91, -0.82, 22.38], [-0.15, -4.14, 23.17], [-2.0, -1.26, 24.4], [-0.05, -4.67, 24.99], [-1.93, -4.26, 25.64], [-0.02, -2.72, 25.83], [-1.82, -2.27, 26.12], [-1.8, -0.42, 26.98], [-3.79, -9.29, 6.77], [-3.79, -7.68, 7.63], [-1.89, -7.18, 7.41], [-3.79, -5.73, 8.18], [-1.9, -5.35, 8.2], [-3.79, -8.62, 9.14], [-1.89, -5.74, 10.23], [-3.78, -9.1, 11.03], [-1.89, -8.7, 11.16], [-3.79, -7.22, 11.71], [-1.89, -6.86, 11.86], [-3.79, -10.13, 12.59], [-1.89, -7.19, 13.76], [-1.89, -5.34, 14.5], [-1.89, -10.1, 14.64], [-3.79, -8.62, 15.23], [-1.89, -8.26, 15.38], [-1.89, -6.41, 16.11], [-1.89, -8.59, 17.28], [-1.89, -6.74, 18.01], [-3.79, -6.38, 18.16], [-3.79, -10.02, 18.75], [-1.89, -9.65, 18.89], [-1.89, -7.81, 19.63], [-1.89, -9.99, 20.8], [-1.89, -8.14, 21.53], [-3.79, -7.83, 21.71], [-1.89, -6.31, 22.15], [-3.78, -5.94, 22.28], [-1.83, -9.23, 23.22], [-3.65, -6.33, 24.17], [-1.85, -9.74, 25.01], [-3.74, -9.39, 25.33], [-1.92, -7.89, 26.09], [-3.73, -7.44, 25.62], [-3.97, -5.67, 26.57], [-0.0, -9.29, 6.77], [-0.0, -7.68, 7.63], [-5.68, -7.18, 7.41], [-0.0, -5.73, 8.18], [-5.69, -5.35, 8.2], [-0.0, -8.62, 9.14], [-5.68, -5.74, 10.23], [-7.57, -9.1, 11.03], [-5.68, -8.7, 11.16], [-0.0, -7.22, 11.71], [-5.68, -6.86, 11.86], [-0.0, -10.13, 12.59], [-5.68, -7.19, 13.76], [-5.68, -5.34, 14.5], [-5.68, -10.1, 14.64], [-0.0, -8.62, 15.23], [-5.68, -8.26, 15.38], [-5.68, -6.41, 16.11], [-5.68, -8.59, 17.28], [-5.68, -6.74, 18.01], [-0.0, -6.38, 18.16], [-0.0, -10.02, 18.75], [-5.68, -9.65, 18.89], [-5.68, -7.81, 19.63], [-5.68, -9.99, 20.8], [-5.68, -8.14, 21.53], [-7.57, -7.82, 21.7], [-5.68, -6.31, 22.28], [-0.02, -5.96, 22.4], [-5.71, -9.22, 23.21], [-0.15, -6.4, 24.35], [-5.62, -9.65, 25.05], [-7.52, -9.45, 25.57], [-5.58, -7.79, 25.96], [-7.56, -7.51, 26.27], [-6.98, -5.63, 26.65], [-2.32, -6.21, 38.03], [-7.36, -7.91, 37.95], [-3.57, -7.9, 37.77], [-2.26, -8.79, 36.63], [-4.9, -7.03, 36.63], [-7.36, -7.91, 35.1], [-2.31, -6.2, 35.09], [-1.05, -9.61, 35.1], [-4.84, -7.05, 33.65], [-2.3, -8.77, 33.64], [-2.3, -6.21, 32.25], [-7.38, -7.95, 32.2], [-3.57, -7.91, 32.24], [-2.34, -8.81, 30.79], [-4.88, -7.07, 30.79], [-7.44, -7.89, 29.21], [-2.48, -6.32, 29.36], [-1.06, -9.66, 29.33], [-5.27, -6.62, 27.74], [-2.22, -8.85, 27.88], [-4.84, -9.62, 38.03], [-2.32, -1.08, 37.95], [-6.1, -1.07, 37.77], [-4.78, -1.96, 36.63], [-7.42, -0.2, 36.63], [-2.31, -1.08, 35.1], [-4.84, -9.61, 35.09], [-3.58, -2.79, 35.1], [-7.37, -0.22, 33.65], [-4.82, -1.94, 33.64], [-4.81, -9.61, 32.22], [-2.26, -1.11, 32.15], [-6.08, -1.04, 32.21], [-4.74, -1.83, 30.79], [-7.27, -0.23, 30.64], [-2.23, -1.22, 28.97], [-4.8, -9.49, 29.25], [-3.56, -2.87, 29.36], [-7.42, -0.0, 27.6], [-4.62, -1.86, 27.91], [-7.37, -2.79, 38.03], [-4.84, -4.49, 37.95], [-1.05, -4.48, 37.77], [-7.3, -5.38, 36.63], [-2.38, -3.61, 36.63], [-4.84, -4.49, 35.1], [-7.36, -2.78, 35.09], [-6.1, -6.2, 35.1], [-2.32, -3.64, 33.65], [-7.35, -5.35, 33.64], [-7.28, -2.78, 32.17], [-4.8, -4.48, 32.27], [-1.08, -4.43, 32.25], [-7.38, -5.37, 30.97], [-2.2, -3.74, 30.6], [-5.07, -4.36, 29.54], [-7.28, -2.64, 29.19], [-6.23, -6.14, 29.45], [-3.13, -4.09, 27.71], [-0.13, -5.24, 28.32]], "relaxed_positions_A": [[-5.68, -4.17, 6.77], [-5.68, -2.56, 7.63], [-3.79, -2.06, 7.41], [-5.68, -0.61, 8.18], [-3.79, -0.23, 8.2], [-5.68, -3.5, 9.14], [-3.79, -0.62, 10.23], [-5.67, -3.98, 11.03], [-3.79, -3.58, 11.16], [-5.68, -2.1, 11.71], [-3.79, -1.74, 11.86], [-5.68, -5.01, 12.59], [-3.79, -2.07, 13.76], [-3.79, -0.22, 14.5], [-3.79, -4.98, 14.64], [-5.68, -3.5, 15.23], [-3.79, -3.13, 15.38], [-3.79, -1.29, 16.11], [-3.79, -3.47, 17.28], [-3.79, -1.62, 18.01], [-5.68, -1.26, 18.16], [-5.68, -4.9, 18.75], [-3.79, -4.53, 18.89], [-3.79, -2.69, 19.63], [-3.79, -4.87, 20.8], [-3.79, -3.02, 21.53], [-5.68, -2.68, 21.72], [-3.78, -1.16, 22.22], [-5.67, -0.81, 22.34], [-3.68, -4.09, 23.13], [-5.52, -1.19, 24.26], [-3.83, -4.59, 24.97], [-5.69, -4.15, 24.96], [-3.91, -2.76, 26.29], [-5.79, -2.37, 25.66], [-5.73, -0.63, 26.76], [-1.9, -4.17, 6.77], [-1.9, -2.56, 7.63], [-0.0, -2.06, 7.41], [-1.9, -0.61, 8.18], [-0.01, -0.23, 8.2], [-1.89, -3.5, 9.14], [-0.0, -0.62, 10.23], [-1.89, -3.98, 11.03], [-7.57, -3.58, 11.16], [-1.89, -2.1, 11.71], [0.0, -1.74, 11.86], [-1.89, -5.01, 12.59], [0.0, -2.07, 13.76], [0.0, -0.22, 14.5], [0.0, -4.98, 14.64], [-1.89, -3.5, 15.23], [0.0, -3.13, 15.38], [0.0, -1.29, 16.11], [0.0, -3.47, 17.28], [0.0, -1.62, 18.01], [-1.89, -1.26, 18.16], [-1.89, -4.9, 18.75], [0.0, -4.53, 18.89], [0.0, -2.69, 19.63], [0.0, -4.87, 20.8], [0.0, -3.02, 21.53], [-1.89, -2.62, 21.67], [-7.57, -1.19, 22.34], [-1.9, -0.82, 22.4], [-0.14, -4.11, 23.17], [-2.04, -1.22, 24.42], [-0.08, -4.62, 24.97], [-1.97, -4.2, 25.57], [-0.04, -2.67, 25.85], [-1.87, -2.25, 26.12], [-1.7, -0.35, 27.04], [-3.79, -9.29, 6.77], [-3.79, -7.68, 7.63], [-1.89, -7.18, 7.41], [-3.79, -5.73, 8.18], [-1.9, -5.35, 8.2], [-3.79, -8.62, 9.14], [-1.89, -5.74, 10.23], [-3.78, -9.1, 11.03], [-1.89, -8.7, 11.16], [-3.79, -7.22, 11.71], [-1.89, -6.86, 11.86], [-3.79, -10.13, 12.59], [-1.89, -7.19, 13.76], [-1.89, -5.34, 14.5], [-1.89, -10.1, 14.64], [-3.79, -8.62, 15.23], [-1.89, -8.26, 15.38], [-1.89, -6.41, 16.11], [-1.89, -8.59, 17.28], [-1.89, -6.74, 18.01], [-3.79, -6.38, 18.16], [-3.79, -10.02, 18.75], [-1.89, -9.65, 18.89], [-1.89, -7.81, 19.63], [-1.89, -9.99, 20.8], [-1.89, -8.14, 21.53], [-3.79, -7.81, 21.71], [-1.9, -6.3, 22.18], [-3.78, -5.94, 22.3], [-1.82, -9.21, 23.22], [-3.66, -6.32, 24.21], [-1.83, -9.71, 25.02], [-3.73, -9.4, 25.35], [-1.9, -7.88, 26.13], [-3.72, -7.49, 25.67], [-4.0, -5.61, 26.62], [-0.0, -9.29, 6.77], [-0.0, -7.68, 7.63], [-5.68, -7.18, 7.41], [-0.0, -5.73, 8.18], [-5.69, -5.35, 8.2], [-0.0, -8.62, 9.14], [-5.68, -5.74, 10.23], [-7.57, -9.1, 11.03], [-5.68, -8.7, 11.16], [0.0, -7.22, 11.71], [-5.68, -6.86, 11.86], [0.0, -10.13, 12.59], [-5.68, -7.19, 13.76], [-5.68, -5.34, 14.5], [-5.68, -10.1, 14.64], [0.0, -8.62, 15.23], [-5.68, -8.26, 15.38], [-5.68, -6.41, 16.11], [-5.68, -8.59, 17.28], [-5.68, -6.74, 18.01], [0.0, -6.38, 18.16], [0.0, -10.02, 18.75], [-5.68, -9.65, 18.89], [-5.68, -7.81, 19.63], [-5.68, -9.99, 20.8], [-5.68, -8.14, 21.53], [-7.57, -7.79, 21.69], [-5.68, -6.3, 22.29], [-0.02, -5.97, 22.4], [-5.7, -9.2, 23.21], [-0.16, -6.36, 24.33], [-5.62, -9.67, 25.04], [-7.51, -9.44, 25.57], [-5.59, -7.78, 25.99], [-7.54, -7.5, 26.29], [-7.07, -5.61, 26.61], [-2.33, -6.19, 38.08], [-7.37, -7.89, 38.01], [-3.58, -7.88, 37.83], [-2.27, -8.77, 36.68], [-4.91, -7.01, 36.68], [-7.37, -7.89, 35.15], [-2.32, -6.18, 35.14], [-1.06, -9.6, 35.15], [-4.86, -7.03, 33.7], [-2.31, -8.75, 33.69], [-2.32, -6.19, 32.28], [-7.36, -7.94, 32.25], [-3.58, -7.89, 32.26], [-2.3, -8.82, 30.86], [-4.87, -7.09, 30.81], [-7.39, -7.88, 29.28], [-2.46, -6.3, 29.39], [-1.05, -9.62, 29.38], [-5.2, -6.69, 27.76], [-2.26, -8.81, 27.94], [-4.85, -9.6, 38.08], [-2.33, -1.06, 38.01], [-6.11, -1.05, 37.83], [-4.79, -1.94, 36.68], [-7.44, -0.18, 36.68], [-2.33, -1.06, 35.15], [-4.85, -9.59, 35.14], [-3.59, -2.77, 35.15], [-7.38, -0.2, 33.7], [-4.84, -1.92, 33.69], [-4.8, -9.61, 32.26], [-2.24, -1.11, 32.2], [-6.07, -1.04, 32.24], [-4.67, -1.87, 30.88], [-7.23, -0.24, 30.66], [-2.2, -1.21, 28.98], [-4.75, -9.49, 29.28], [-3.54, -2.86, 29.37], [-7.36, 0.04, 27.64], [-4.71, -1.85, 28.01], [-7.38, -2.77, 38.08], [-4.85, -4.48, 38.01], [-1.06, -4.47, 37.83], [-7.31, -5.36, 36.68], [-2.39, -3.59, 36.68], [-4.85, -4.48, 35.15], [-7.37, -2.76, 35.14], [-6.11, -6.18, 35.15], [-2.33, -3.62, 33.7], [-7.36, -5.34, 33.69], [-7.25, -2.8, 32.22], [-4.8, -4.48, 32.32], [-1.08, -4.43, 32.27], [-7.38, -5.41, 30.98], [-2.14, -3.7, 30.64], [-5.0, -4.39, 29.61], [-7.25, -2.69, 29.25], [-6.16, -6.11, 29.45], [-3.09, -4.02, 27.73], [-0.09, -5.28, 28.34]], "largest_force_eV_per_A": 0.05}, "notes_on_the_results": {"warnings": ["The Fermi level has reached r²SCAN's own conduction band, whose carriers hold it back, so the barriers are less sure. The edges are read just behind the relaxed atoms."]}, "run_times": ["structure search with the learned potential PET-MAD and D3 (204 atoms): 466 s on 16 vCPUs (AMD EPYC).", "r²SCAN+rVV10 potentials and edges of a bulk crystal in our DFT code (6 atoms): 7 s on 16 vCPUs (Intel Xeon).", "HSE06 band edges of a bulk crystal in our DFT code (6 atoms): 8 s on 16 vCPUs (AMD EPYC).", "r²SCAN+rVV10 relaxation of a slab in our DFT code, 5 runs (60 to 204 atoms): 52 to 739 s each on 16 vCPUs (AMD EPYC, Intel Xeon).", "r²SCAN+rVV10 single point of a slab in our DFT code, 2 runs (204 atoms): 190 to 456 s each on 60 vCPUs (Intel Xeon).", "r²SCAN+rVV10 single point of a slab in our DFT code, 3 runs (60 to 144 atoms): 74 to 210 s each on 16 vCPUs (Intel Xeon)."]}